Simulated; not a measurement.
{"material": "Pmc2₁ AlInN₂(100) [wurtzite (11-20)] on P-42₁m BaTe₃(001)", "family": "junctions of semiconductors and insulators", "design": {"substrate": "BaTe3", "film": "AlInN2", "fit": 1}, "method": "One abrupt interface between two stoichiometric slabs in vacuum, at 0 K, with the film strained to the substrate. Indices are on the axes of each space group's standard setting. Each crystal was relaxed beforehand in r²SCAN+rVV10 in VASP. The learned potential PET-MAD ranked its faces and endings, and with D3 chose the arrangement, and but for magnetic metals and some other magnets set the film's thinning and inner displacements and each slab's far face, which DFT holds as they are. r²SCAN+rVV10 in our DFT code (PAW, 480 eV, dipole correction) relaxed up to 6 Å on each side of the interface, and the same atoms of each slab alone, for up to three pairs of endings. The values are those of the pair with the highest work of separation less the cost of its two cuts, which is the potential's less what the bare slabs gain in DFT. Band edges are those of the unstrained bulk crystals in HSE06, plus any spin–orbit shift from r²SCAN in VASP, lined up by the atoms' potentials in each slab's middle, and followed to the interface along any field there.", "check_against_measurements": {"summary": "The valence offsets were compared with published measurements on 103 pairs, whatever face was measured, and the conduction offsets on 40, many of them derived from measured gaps. They were 0.91 and 0.93 eV off (root mean square). Half of the valence offsets were within 0.38 eV, but 19 missed by over 1 eV, and the worst by 3.9 eV. Sorted afterwards, those with a face that is said to be made neutral by a partly filled plane, or with a warning of a field, did no better than predicting no change, and those with a gap of over 6 eV were about 1.2 eV off. The work and the dipole are unchecked. About a fifth of the library was added after this comparison: most of its magnets, ordered alloys and semimetals, every crystal of over 24 atoms, and those with Pr, Nd or a noble gas.", "properties": {"valence offset": {"bar": "missed, with a mean error in a change of 0.92 eV, against a bar of 0.35 and 1.76 for predicting no change", "least_change_taken_as_resolved": "0.95 eV"}, "conduction offset": {"bar": "missed, with a mean error in a change of 0.70 eV, against a bar of 0.35 and 1.42 for predicting no change", "least_change_taken_as_resolved": "0.95 eV"}}}, "warnings": ["Under this face, AlInN₂'s ordered cell has planes with unlike shares of In and Al, where a random alloy's are alike. So its bare levels and the values belong to this ordering and ending, and needn't be the alloy's.", "AlInN₂ is a small ordered cell, which stands for a crystal whose mixed atoms are usually disordered. Its gap and band edges may differ from a random one's by a few tenths of an eV.", "Nothing tests how far the two crystals would react in time, or whether this interface could be grown. Other faces, endings or oxygen contents can give very different values."], "caution": "Some of these results are doubtful; see the notes after them.", "substrate": {"formula": "BaTe3", "space_group": "P-42_1m", "lattice_lengths_A": [7.971, 7.971, 4.426], "face": "(001)", "cells_in_the_ending": 1, "outer_planes_before_relaxing": "Te₂, Te at 1.7 Å, Ba₂ at 2.2 Å, Te at 2.7 Å (the cut goes through a plane of Te₄, and leaves it partly filled, with Te₂)", "on_the_relaxed_bare_face": "each element's outermost atom lies at a depth of 0.0 Å for Te and 2.0 Å for Ba", "hse06_gap_eV": 1.38, "r2scan_rvv10_gap_without_spin_orbit_coupling_eV": 1.07, "spin_orbit_coupling_included": true, "bare_ionisation_energy_eV": 6.11, "bare_electron_affinity_eV": 4.73}, "film": {"formula": "AlInN2", "space_group": "Pmc2_1", "lattice_lengths_A": [3.288, 5.762, 5.368], "face": "(100)", "cells_in_the_ending": 1, "outer_planes_before_relaxing": "In₂N₂, Al₂N₂ at 1.6 Å", "on_the_relaxed_bare_face": "each element's outermost atom lies at a depth of 0.0 Å for N, 0.0 Å for In and 1.5 Å for Al", "note": "The lattice lengths are the unstrained crystal's, and the bare levels the strained film's.", "hse06_gap_eV": 2.51, "r2scan_rvv10_gap_without_spin_orbit_coupling_eV": 1.75, "spin_orbit_coupling_included": true, "bare_ionisation_energy_eV": 5.88, "bare_electron_affinity_eV": 3.37}, "fit": "2 cells of AlInN₂(100) on 1 of BaTe₃(001), with [011] along [100], in 63.5 Å² and 136 atoms; the film is strained by +5.0% and −2.2% in the plane and −0.4% along its normal", "values": {"valence_offset_eV": -0.43, "conduction_offset_eV": 0.7, "work_of_separation_J_per_m2": 0.89, "shortest_distance_across_A": 2.12, "interface_dipole_eV": -0.66, "alignment": "straddling (type I), with the lower conduction edge in BaTe₃ and the higher valence edge in BaTe₃"}, "standard_errors": {}, "definitions": {"valence_offset_eV": "The film's valence edge less the substrate's.", "conduction_offset_eV": "The film's conduction edge less the substrate's.", "work_of_separation_J_per_m2": "The energy to part the interface into two relaxed slabs, with the film still strained.", "shortest_distance_across_A": "The shortest distance between an atom of the substrate and one of the film.", "interface_dipole_eV": "How far joining raises the film's levels against the substrate's, from where a common vacuum level puts them."}, "search": ["the learned potential PET-MAD, with D3's dispersion, relaxed 32 placings of 2 pairs of endings, and has a work of separation of 0.82 J/m² for this one", "BaTe₃ ends, before relaxing and in one cell of its face, in Te₂, Te at 1.7 Å, Ba₂ at 2.2 Å, Te at 2.7 Å (the cut goes through a plane of Te₄, and leaves it partly filled, with Te₂)", "AlInN₂ ends, before relaxing and in one cell of its face, in In₂N₂, Al₂N₂ at 1.6 Å", "AlInN₂'s indices are on its ordered cell's axes, and its (100) is the (11-20) face of its parent wurtzite"], "other_endings": ["in the same DFT with AlInN₂ ending in Al₂N₂, In₂N₂ at 1.6 Å, which ranks 0.29 J/m² behind: valence offset −0.75 eV, conduction offset +0.38 eV, dipole −0.09 eV and work of separation 0.61 J/m², with a bare ionisation energy of 6.77 eV for AlInN₂ and N–Te nearest across (its joined cell's furthest atom, of Te, moved 0.95 Å)"], "bonding": "shortest distance across 2.12 Å (N–Te, the film's atom first); contacts within 1.17 times their covalent radii and 0.7 Å of both atoms' shortest: N–Te 3.1 per nm² at 2.12–2.15 Å, In–Te 1.6 per nm² at 2.76 Å", "structure": {"cell_A": [[7.971, 0.0, 0.0], [0.0, 7.971, 0.0], [0.0, 0.0, 56.0]], "symbols": "Te Te Te Ba Ba Te Te Te Te Te Te Ba Ba Te Te Te Te Te Te Ba Ba Te Te Te Te Te Te Ba Ba Te Te Te Te Te Te Ba Ba Te Te Te Al Al N N In In N N Al Al N N In In N N Al Al N N In In N N Al Al N N In In N N Al Al N N In In N N Al Al N N In In N N Al Al N N In In N N Al Al N N In In N N Al Al N N In In N N Al Al N N In In N N Al Al N N In In N N Al Al N N In In N N", "substrate_atoms": 40, "positions_from_the_learned_potential_A": [[1.58, 5.58, 7.08], [6.37, 2.4, 7.08], [7.96, 3.99, 8.73], [7.97, 0.02, 9.16], [3.98, 4.0, 9.16], [3.99, 0.01, 9.94], [2.31, 1.67, 11.43], [5.65, 6.31, 11.43], [1.64, 5.63, 11.47], [6.32, 2.35, 11.47], [0.0, 3.99, 13.09], [0.0, 0.0, 13.63], [3.99, 3.99, 13.63], [3.99, 0.0, 14.17], [2.38, 1.6, 15.83], [5.59, 6.37, 15.83], [1.6, 5.59, 15.86], [6.37, 2.38, 15.86], [0.0, 3.99, 17.52], [0.0, 0.0, 18.06], [3.99, 3.99, 18.06], [3.99, 0.0, 18.6], [2.38, 1.6, 20.26], [5.59, 6.37, 20.26], [1.6, 5.59, 20.29], [6.37, 2.38, 20.29], [0.0, 3.99, 21.95], [0.0, 0.0, 22.48], [3.99, 3.99, 22.48], [3.99, 0.0, 23.02], [2.31, 1.59, 24.66], [5.57, 6.3, 24.67], [1.6, 5.61, 25.07], [6.25, 2.25, 24.52], [7.77, 3.84, 26.29], [7.8, 0.18, 26.87], [4.1, 3.8, 26.82], [4.55, 0.56, 28.06], [1.92, 2.76, 29.35], [6.63, 5.81, 29.26], [1.99, 2.51, 48.64], [3.0, 7.5, 48.63], [0.76, 3.79, 48.92], [1.71, 0.76, 48.92], [4.85, 1.27, 47.37], [0.25, 0.65, 47.37], [3.21, 2.78, 47.25], [6.71, 2.29, 47.25], [2.18, 2.61, 45.62], [2.9, 7.31, 45.62], [0.73, 3.9, 45.66], [1.61, 0.79, 45.66], [4.81, 1.29, 44.02], [0.24, 0.69, 44.02], [3.17, 2.81, 44.02], [6.7, 2.32, 44.01], [2.18, 2.62, 42.38], [2.89, 7.3, 42.38], [0.71, 3.9, 42.38], [1.62, 0.8, 42.38], [4.81, 1.29, 40.74], [0.24, 0.69, 40.74], [3.17, 2.81, 40.74], [6.7, 2.32, 40.74], [2.18, 2.62, 39.1], [2.89, 7.3, 39.1], [0.71, 3.9, 39.1], [1.62, 0.8, 39.1], [4.81, 1.29, 37.46], [0.24, 0.69, 37.46], [3.17, 2.81, 37.46], [6.7, 2.32, 37.46], [2.18, 2.62, 35.82], [2.89, 7.3, 35.82], [0.71, 3.9, 35.83], [1.62, 0.8, 35.82], [4.82, 1.25, 34.13], [0.23, 0.69, 34.19], [3.19, 2.78, 34.2], [6.68, 2.3, 34.25], [2.18, 2.58, 32.61], [2.88, 7.24, 32.53], [0.7, 3.81, 32.56], [1.63, 0.76, 32.52], [4.82, 1.17, 30.74], [0.15, 0.8, 30.97], [3.25, 2.76, 30.99], [6.59, 2.17, 31.15], [5.98, 6.49, 48.64], [6.98, 3.52, 48.63], [4.75, 7.78, 48.92], [5.7, 4.74, 48.92], [0.87, 5.26, 47.37], [4.23, 4.63, 47.37], [7.2, 6.77, 47.25], [2.72, 6.28, 47.25], [6.16, 6.59, 45.62], [6.89, 3.33, 45.62], [4.71, 7.89, 45.66], [5.6, 4.78, 45.66], [0.82, 5.28, 44.02], [4.23, 4.67, 44.02], [7.16, 6.8, 44.02], [2.71, 6.3, 44.01], [6.16, 6.61, 42.38], [6.88, 3.32, 42.38], [4.7, 7.88, 42.38], [5.6, 4.78, 42.38], [0.82, 5.28, 40.74], [4.23, 4.67, 40.74], [7.16, 6.8, 40.74], [2.71, 6.3, 40.74], [6.16, 6.61, 39.1], [6.88, 3.32, 39.1], [4.7, 7.88, 39.1], [5.6, 4.78, 39.1], [0.82, 5.28, 37.46], [4.23, 4.67, 37.46], [7.16, 6.8, 37.46], [2.71, 6.3, 37.46], [6.16, 6.61, 35.82], [6.88, 3.32, 35.82], [4.7, 7.88, 35.83], [5.6, 4.78, 35.82], [0.82, 5.26, 34.17], [4.21, 4.68, 34.2], [7.16, 6.78, 34.2], [2.7, 6.3, 34.22], [6.15, 6.58, 32.6], [6.86, 3.26, 32.59], [4.69, 7.81, 32.48], [5.63, 4.77, 32.55], [0.93, 5.1, 30.85], [4.24, 4.74, 30.94], [7.3, 6.75, 31.06], [2.7, 6.14, 31.05]], "relaxed_positions_A": [[1.58, 5.58, 7.08], [6.37, 2.4, 7.08], [7.96, 3.99, 8.73], [7.97, 0.02, 9.16], [3.98, 4.0, 9.16], [3.99, 0.01, 9.94], [2.31, 1.67, 11.43], [5.65, 6.31, 11.43], [1.64, 5.63, 11.47], [6.32, 2.35, 11.47], [0.0, 3.99, 13.09], [0.0, 0.0, 13.63], [3.99, 3.99, 13.63], [3.99, 0.0, 14.17], [2.38, 1.6, 15.83], [5.59, 6.37, 15.83], [1.6, 5.59, 15.86], [6.37, 2.38, 15.86], [0.0, 3.99, 17.52], [0.0, 0.0, 18.06], [3.99, 3.99, 18.06], [3.99, 0.0, 18.6], [2.38, 1.6, 20.26], [5.59, 6.37, 20.26], [1.6, 5.59, 20.29], [6.37, 2.38, 20.29], [0.0, 3.99, 21.95], [0.0, 0.0, 22.48], [3.99, 3.99, 22.48], [3.99, 0.0, 23.02], [2.35, 1.6, 24.64], [5.59, 6.34, 24.65], [1.61, 5.62, 25.02], [6.31, 2.31, 24.58], [7.82, 3.86, 26.34], [7.86, 0.14, 26.92], [4.11, 3.87, 26.87], [4.62, 0.66, 28.02], [1.89, 2.76, 29.36], [6.62, 5.75, 29.26], [2.0, 2.52, 48.64], [3.0, 7.51, 48.64], [0.77, 3.8, 48.93], [1.72, 0.77, 48.93], [4.86, 1.28, 47.38], [0.26, 0.66, 47.37], [3.22, 2.79, 47.26], [6.72, 2.3, 47.25], [2.18, 2.62, 45.63], [2.91, 7.32, 45.62], [0.74, 3.91, 45.67], [1.62, 0.8, 45.67], [4.82, 1.3, 44.02], [0.25, 0.7, 44.02], [3.18, 2.82, 44.02], [6.71, 2.33, 44.02], [2.18, 2.63, 42.38], [2.9, 7.31, 42.38], [0.72, 3.91, 42.38], [1.63, 0.81, 42.38], [4.82, 1.3, 40.75], [0.25, 0.7, 40.74], [3.18, 2.82, 40.75], [6.71, 2.33, 40.74], [2.18, 2.63, 39.11], [2.9, 7.31, 39.11], [0.72, 3.91, 39.11], [1.63, 0.81, 39.11], [4.82, 1.3, 37.47], [0.25, 0.7, 37.47], [3.18, 2.82, 37.47], [6.71, 2.33, 37.47], [2.18, 2.63, 35.83], [2.9, 7.31, 35.83], [0.72, 3.91, 35.83], [1.63, 0.81, 35.83], [4.82, 1.25, 34.12], [0.24, 0.71, 34.19], [3.2, 2.79, 34.2], [6.69, 2.31, 34.26], [2.18, 2.58, 32.61], [2.89, 7.24, 32.53], [0.71, 3.81, 32.57], [1.64, 0.77, 32.51], [4.82, 1.17, 30.73], [0.15, 0.81, 30.96], [3.25, 2.77, 30.98], [6.59, 2.17, 31.17], [5.99, 6.51, 48.64], [6.99, 3.53, 48.64], [4.76, 7.79, 48.93], [5.71, 4.75, 48.93], [0.88, 5.27, 47.38], [4.24, 4.65, 47.37], [7.21, 6.78, 47.26], [2.73, 6.29, 47.25], [6.17, 6.6, 45.63], [6.9, 3.34, 45.62], [4.72, 7.9, 45.67], [5.61, 4.79, 45.67], [0.83, 5.29, 44.02], [4.24, 4.68, 44.02], [7.17, 6.81, 44.02], [2.72, 6.31, 44.02], [6.17, 6.62, 42.38], [6.89, 3.33, 42.38], [4.71, 7.9, 42.38], [5.61, 4.79, 42.38], [0.83, 5.29, 40.75], [4.24, 4.68, 40.74], [7.17, 6.81, 40.75], [2.72, 6.31, 40.74], [6.17, 6.62, 39.11], [6.89, 3.33, 39.11], [4.71, 7.9, 39.11], [5.61, 4.79, 39.11], [0.83, 5.29, 37.47], [4.24, 4.68, 37.47], [7.17, 6.81, 37.47], [2.72, 6.31, 37.47], [6.17, 6.62, 35.83], [6.89, 3.33, 35.83], [4.71, 7.9, 35.83], [5.61, 4.79, 35.83], [0.82, 5.27, 34.17], [4.22, 4.69, 34.2], [7.17, 6.8, 34.19], [2.7, 6.31, 34.22], [6.16, 6.59, 32.59], [6.86, 3.26, 32.6], [4.69, 7.82, 32.47], [5.64, 4.77, 32.56], [0.93, 5.1, 30.87], [4.26, 4.73, 30.93], [7.31, 6.74, 31.04], [2.72, 6.14, 31.05]], "largest_force_eV_per_A": 0.037}, "notes_on_the_results": {"warnings": ["BaTe₃'s bare levels, and so the dipole, are those of its partly filled plane, and may be far from a real surface's. So may the line-up, where the crystals hardly bond.", "The joined cell has next to no gap in r²SCAN, so the offsets depend on how the states there are filled.", "The joined cell has rearranged, moving an atom of Te in BaTe₃ by 1.3 Å, and another search could end elsewhere.", "The crystals have begun to react or mix, and the values include that. These atoms have lost at least half of their shortest bonds to their own crystal, and are bonded to the other: 1 Te of BaTe₃ (from Te to In) and 2 Te of BaTe₃ (from Te to N)."]}, "run_times": ["structure search with the learned potential PET-MAD and D3 (136 atoms): 262 s on 16 vCPUs (Intel Xeon).", "r²SCAN+rVV10 potentials and edges of a bulk crystal in our DFT code, 2 runs (8 atoms): 5 to 6 s each on 16 vCPUs (AMD EPYC).", "HSE06 band edges of a bulk crystal in our DFT code, 2 runs (8 atoms): 9 to 32 s each on 16 vCPUs (AMD EPYC, Intel Xeon).", "r²SCAN+rVV10 relaxation of a slab in our DFT code, 5 runs (40 to 136 atoms): 49 to 329 s each on 16 vCPUs (AMD EPYC).", "r²SCAN+rVV10 single point of a slab in our DFT code, 5 runs (40 to 136 atoms): 51 to 386 s each on 16 vCPUs (AMD EPYC)."]}